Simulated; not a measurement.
{"formula": "Ba4GdIr3O12", "space_group": "C2/m", "property": "altermagnetism and spin splitting", "method": {"name": "r²SCAN", "program": "dft", "known_error": "Its classing of a given order agreed with a second analysis for all 137 antiferromagnets in our tests, so it is as sure as the calculated order and structure."}, "notes": ["The values leave out spin–orbit coupling.", "The remaining notes are on the crystal's structure and ground state.", "Without a U, r²SCAN can turn an insulating oxide or halide with moments into a metal.", "The magnetic orders were compared without spin–orbit coupling, which is strong on Ir, and can change which is lowest.", "r²SCAN can give a metal moments that are too large, or that the real one lacks, and can choose the wrong order."], "values": {"is_altermagnet": false, "largest_spin_moment_within_a_sphere_μB": 6.81}, "structure": {"cell": {"a": 10.185, "b": 5.927, "c": 10.513, "beta": 111.17}, "sites": [["Ba", "4i", 0.1284, 0, 0.3881], ["Ba", "4i", 0.2806, 0, 0.8553], ["Gd", "2a", 0, 0, 0], ["Ir", "2d", 0, 0.5, 0.5], ["Ir", "4i", 0.4243, 0, 0.2432], ["O", "4i", 0.233, 0, 0.1152], ["O", "4i", 0.3776, 0, 0.6145], ["O", "8j", 0.026, 0.2631, 0.8598], ["O", "8j", 0.1168, 0.2633, 0.6326]], "relaxed_in": "r²SCAN", "starting_structure": "a guess, made by putting other elements into another crystal's structure, and relaxing or resizing it with learned potentials"}, "ground_state": {"method": "r²SCAN", "program": "dft", "energy_above_hull_meV_per_atom": 0, "magnetic_order": "antiferromagnetic"}, "notes_on_the_results": {"notes": ["In the calculated order, Ir spins are opposed in all of the Ir2–Ir2 pairs at 5.05 Å and in none at 5.85 Å. In the calculated order, Gd spins are parallel out to 10.25 Å, and opposed in all of the Gd–Gd pairs at 10.32 Å and in all at 10.51 Å. An element's sites are numbered as they come in the structure. The real crystal's pattern can be another.", "It isn't an altermagnet, since a translation takes one spin's atoms to the other's, which makes the two spins' bands the same at every k-point. None of the orders that were searched is one."]}}